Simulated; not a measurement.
{"formula": "SrTiSi3O9", "space_group": "P-6c2", "property": "band gap", "method": {"name": "HSE06, without phonons or spin–orbit coupling, but for the values that name the coupling", "program": "dft"}, "structure": {"cell": {"a": 6.515, "c": 9.82}, "sites": [["Sr", "2a", 0, 0, 0], ["Ti", "2c", "1/3", "2/3", 0], ["Si", "6k", 0.4383, 0.0429, 0.25], ["O", "6k", 0.4104, 0.2791, 0.25], ["O", "12l", 0.0978, 0.4086, 0.1124]], "relaxed_in": "r²SCAN", "starting_structure": "a guess, made by putting other elements into a known structure and scaling its cell"}, "values": {"band_gap_eV": 5.02, "gap_type": "indirect", "valence_top_at": "M", "conduction_bottom_at": "Γ", "least_direct_gap_eV": 5.07, "least_direct_gap_at": "M", "band_gap_with_spin_orbit_eV": 5.02}, "ground_state": {"method": "r²SCAN", "program": "dft", "energy_above_hull_meV_per_atom": 8, "band_gap_eV": 3.67, "magnetic_order": "none"}, "notes_on_the_results": {"notes": ["Spin–orbit coupling doesn't change the gap in r²SCAN on this structure, and so is taken not to change HSE06's."], "on_the_method": {"known_error": "In our tests on 35 oxides of early transition metals to which it gave over 4 eV, HSE06's gap was always wider than the measured one, mostly an edge of absorption, by 1.0 eV on average."}}, "run_times": {"this_property": ["HSE06 single point with band energies (28 atoms, 18 k-points, bands at 2 k-points): 27 s on 16 vCPUs (AMD EPYC).", "r²SCAN+SOC single point with band energies (28 atoms, 48 k-points, with a search for the band edges over many further k-points): 49 s on 16 vCPUs (AMD EPYC).", "Together these used 20 vCPU-minutes.", "Of these, the runs added for a study of the band edges with spin–orbit coupling (methods run: r²SCAN+SOC) used 13 vCPU-minutes.", "A calculation may also rest on runs that weren't added for it."]}}